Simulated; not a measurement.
{"material": "P6₃mc InN(11-20) on I-42d ZnSnP₂(101)", "family": "junctions of semiconductors and insulators", "design": {"substrate": "ZnSnP2", "film": "InN", "fit": 1}, "method": "One abrupt interface between two stoichiometric slabs in vacuum, at 0 K, with the film strained to the substrate. Each crystal was relaxed beforehand in r²SCAN+rVV10 in VASP. The learned potential PET-MAD ranked its faces and endings, and with D3 chose the arrangement, and but for a ferromagnet set the film's thinning and inner displacements and each slab's far face, which DFT holds as they are. r²SCAN+rVV10 in our DFT code (PAW, 480 eV, dipole correction) relaxed up to 6 Å on each side of the interface, and the same atoms of each slab alone, for up to three pairs of endings. The values are those of the pair with the highest work of separation less what its two cuts cost in the potential. Band edges are those of the unstrained bulk crystals in HSE06, plus any spin–orbit shift from r²SCAN in VASP, lined up by the atoms' potentials in each slab's middle, and followed to the interface along any field there.", "check_against_measurements": {"summary": "The valence offsets were compared with published measurements on 103 pairs, whatever face was measured, and the conduction offsets on 40, many of them derived from measured gaps. They were 0.91 and 0.93 eV off (root mean square). Half of the valence offsets were within 0.38 eV, but 19 missed by over 1 eV, and the worst by 3.9 eV. Sorted afterwards, those with a face that is said to be made neutral by a partly filled plane, or with a warning of a field, did no better than predicting no change, and those with a gap of over 6 eV were about 1.2 eV off. The work and the dipole are unchecked. About a fifth of the library was added after this comparison: most of its magnets, ordered alloys and semimetals, every crystal of over 24 atoms, and those with Pr, Nd or a noble gas.", "properties": {"valence offset": {"bar": "missed, with a mean error in a change of 0.92 eV, against a bar of 0.35 and 1.76 for predicting no change", "least_change_taken_as_resolved": "0.95 eV"}, "conduction offset": {"bar": "missed, with a mean error in a change of 0.70 eV, against a bar of 0.35 and 1.42 for predicting no change", "least_change_taken_as_resolved": "0.95 eV"}}}, "warnings": ["ZnSnP₂'s bare levels, and so the dipole, are those of its partly filled plane, and may be far from a real surface's.", "Nothing tests whether the two crystals would react, or whether this interface could be grown. Other faces, endings or oxygen contents can give very different values."], "caution": "Some of these results are doubtful; see the notes after them.", "substrate": {"formula": "ZnSnP2", "space_group": "I-42d", "lattice_lengths_A": [5.631, 5.631, 11.285], "face": "(101)", "cells_in_the_ending": 2, "outer_planes_before_relaxing": "P, Zn₂ at 0.6 Å, P₂ at 1.1 Å, Sn₂ at 1.9 Å", "hse06_gap_eV": 1.72, "spin_orbit_coupling_included": true, "bare_ionisation_energy_eV": 5.23, "bare_electron_affinity_eV": 3.52}, "film": {"formula": "InN", "space_group": "P6_3mc", "lattice_lengths_A": [3.54, 3.54, 5.723], "face": "(11-20)", "cells_in_the_ending": 1, "outer_planes_before_relaxing": "In₂N₂, In₂N₂ at 1.8 Å", "hse06_gap_eV": 0.68, "spin_orbit_coupling_included": true, "bare_ionisation_energy_eV": 5.97, "bare_electron_affinity_eV": 5.29}, "fit": "2 cells of InN(11-20) on 2 of ZnSnP₂(101), with [0001] along [010], in 71.0 Å² and 184 atoms; the film is strained by +2.8% and −1.6% in the plane and −0.6% along its normal", "values": {"valence_offset_eV": -1.22, "conduction_offset_eV": -2.25, "work_of_separation_J_per_m2": 1.57, "shortest_distance_across_A": 1.75, "interface_dipole_eV": -0.48, "alignment": "a broken gap (type III), with the lower conduction edge in InN and the higher valence edge in ZnSnP₂"}, "standard_errors": {"valence_offset_eV": 0.2, "conduction_offset_eV": 0.2}, "definitions": {"valence_offset_eV": "The film's valence edge less the substrate's.", "conduction_offset_eV": "The film's conduction edge less the substrate's.", "work_of_separation_J_per_m2": "The energy to part the interface into two relaxed slabs, with the film still strained.", "shortest_distance_across_A": "The shortest distance between an atom of the substrate and one of the film.", "interface_dipole_eV": "How far joining raises the film's levels against the substrate's, from where a common vacuum level puts them.", "standard_errors": "Rough allowances for tied endings, a field in a slab or charge in r²SCAN's bands. They aren't statistical, and leave out the method's own error."}, "search": ["the learned potential PET-MAD, with D3's dispersion, relaxed 32 placings of 2 pairs of endings, and has a work of separation of 1.53 J/m² for this one", "ZnSnP₂(101) is made neutral by a partly filled outer plane, and ends, before relaxing and in 2 cells of its face, in P, Zn₂ at 0.6 Å, P₂ at 1.1 Å, Sn₂ at 1.9 Å", "InN ends, before relaxing and in one cell of its face, in In₂N₂, In₂N₂ at 1.8 Å"], "other_endings": ["in the same DFT with ZnSnP₂ ending in Zn, P at 0.6 Å, Zn at 1.3 Å, P₂ at 1.8 Å, which ranks 0.12 J/m² behind: valence offset −1.04 eV, conduction offset −2.07 eV, dipole −0.57 eV and work of separation 1.35 J/m²"], "bonding": "shortest distance across 1.75 Å (N–P, the film's atom first); contacts within 1.17 times their covalent radii and 0.7 Å of both atoms' shortest: N–P 2.8 per nm² at 1.75–1.76 Å, N–Zn 2.8 per nm² at 1.98–2.02 Å, In–P 1.4 per nm² at 2.62 Å, In–Zn 1.4 per nm² at 2.68 Å, In–Sn 1.4 per nm² at 2.94 Å", "structure": {"cell_A": [[5.631, 0.0, 0.0], [0.0, 12.612, 0.0], [0.0, 0.0, 60.48]], "symbols": "P Zn Zn P P Sn Sn P P Sn Sn P P Zn Zn P P Zn Zn P P Sn Sn P P Sn Sn P P Zn Zn P P Zn Zn P P Sn Sn P P Sn Sn P P Zn Zn P P Zn Zn P P Sn Sn P P Sn Sn P P Zn Zn P P Zn Zn P P Sn Sn P P Sn Sn P P Zn Zn P In In N N In In N N In In N N In In N N In In N N In In N N In In N N In In N N In In N N In In N N In In N N In In N N In In N N In In N N In In N N In In N N In In N N In In N N In In N N In In N N In In N N In In N N In In N N In In N N In In N N In In N N", "substrate_atoms": 80, "positions_from_the_learned_potential_A": [[3.44, 7.5, 6.71], [2.98, 9.81, 7.52], [0.9, 3.57, 7.68], [4.14, 11.94, 7.46], [1.86, 6.05, 7.57], [2.65, 1.42, 8.15], [5.45, 7.52, 8.35], [1.25, 9.51, 9.02], [4.49, 3.18, 8.93], [5.48, 11.52, 9.55], [2.96, 5.09, 9.69], [1.45, 0.72, 10.33], [4.22, 7.07, 10.48], [0.04, 2.51, 10.9], [2.73, 8.91, 10.85], [4.07, 10.76, 11.52], [1.3, 4.44, 11.5], [2.82, 0.03, 12.15], [0.0, 6.34, 12.15], [4.22, 1.87, 12.67], [1.41, 8.17, 12.67], [2.82, 3.81, 13.41], [0.0, 10.12, 13.41], [1.53, 12.01, 14.04], [4.35, 5.7, 14.04], [0.0, 1.29, 14.67], [2.82, 7.59, 14.67], [1.41, 3.23, 15.41], [4.22, 9.54, 15.41], [0.0, 5.07, 15.93], [2.82, 11.38, 15.93], [4.1, 0.65, 16.56], [1.28, 6.96, 16.56], [2.82, 2.55, 17.19], [0.0, 8.85, 17.19], [4.22, 4.38, 17.71], [1.41, 10.69, 17.71], [2.82, 6.33, 18.45], [0.0, 0.02, 18.45], [1.53, 1.91, 19.08], [4.35, 8.22, 19.08], [0.0, 3.8, 19.71], [2.82, 10.11, 19.71], [1.41, 5.75, 20.45], [4.22, 12.05, 20.45], [0.0, 7.58, 20.97], [2.82, 1.28, 20.97], [4.1, 3.17, 21.6], [1.28, 9.47, 21.6], [2.82, 5.06, 22.23], [0.0, 11.37, 22.23], [4.22, 6.9, 22.75], [1.41, 0.59, 22.75], [2.82, 8.84, 23.49], [0.0, 2.54, 23.49], [1.53, 4.43, 24.12], [4.35, 10.73, 24.12], [0.0, 6.32, 24.75], [2.82, 0.01, 24.75], [1.41, 8.26, 25.49], [4.22, 1.96, 25.49], [5.63, 10.08, 26.0], [2.8, 3.8, 26.0], [4.11, 5.65, 26.68], [1.23, 12.0, 26.59], [2.9, 7.61, 27.17], [5.62, 1.27, 27.29], [4.28, 9.4, 27.82], [1.38, 3.13, 27.79], [2.76, 11.3, 28.4], [5.61, 5.06, 28.64], [1.42, 7.08, 28.93], [4.26, 0.58, 29.14], [5.41, 8.68, 30.01], [2.92, 2.67, 29.74], [1.55, 10.54, 30.45], [4.26, 4.88, 30.95], [5.27, 11.88, 30.73], [2.58, 6.71, 30.79], [1.38, 2.27, 31.69], [1.62, 5.52, 53.52], [4.44, 7.2, 53.52], [5.22, 5.29, 53.77], [2.41, 7.43, 53.77], [1.74, 8.5, 52.04], [4.56, 4.23, 52.04], [5.21, 8.48, 51.99], [2.4, 4.25, 51.99], [1.74, 5.33, 50.21], [4.55, 7.39, 50.21], [5.2, 5.32, 50.25], [2.38, 7.41, 50.25], [1.75, 8.48, 48.48], [4.56, 4.25, 48.48], [5.21, 8.49, 48.48], [2.4, 4.24, 48.48], [1.75, 5.32, 46.72], [4.56, 7.4, 46.72], [5.21, 5.33, 46.72], [2.4, 7.4, 46.72], [1.75, 8.48, 44.97], [4.56, 4.25, 44.96], [5.21, 8.49, 44.96], [2.4, 4.24, 44.97], [1.75, 5.32, 43.21], [4.56, 7.4, 43.21], [5.21, 5.33, 43.21], [2.4, 7.4, 43.21], [1.75, 8.48, 41.45], [4.56, 4.25, 41.45], [5.21, 8.49, 41.45], [2.4, 4.24, 41.45], [1.75, 5.32, 39.69], [4.56, 7.4, 39.69], [5.21, 5.33, 39.69], [2.4, 7.4, 39.69], [1.75, 8.48, 37.93], [4.56, 4.25, 37.93], [5.21, 8.49, 37.93], [2.4, 4.24, 37.93], [1.74, 5.39, 36.23], [4.55, 7.46, 36.16], [5.2, 5.39, 36.15], [2.38, 7.45, 36.12], [1.75, 8.39, 34.27], [4.5, 4.29, 34.46], [5.21, 8.51, 34.33], [2.37, 4.21, 34.54], [1.65, 4.86, 32.65], [4.56, 7.41, 32.64], [5.1, 5.22, 32.43], [2.4, 7.02, 32.69], [1.62, 11.83, 53.52], [4.44, 0.89, 53.52], [5.22, 11.6, 53.77], [2.41, 1.13, 53.77], [1.74, 2.19, 52.04], [4.56, 10.53, 52.04], [5.21, 2.17, 51.99], [2.4, 10.55, 51.99], [1.74, 11.64, 50.21], [4.55, 1.09, 50.21], [5.2, 11.63, 50.25], [2.38, 1.1, 50.25], [1.75, 2.17, 48.48], [4.56, 10.56, 48.48], [5.21, 2.18, 48.48], [2.4, 10.55, 48.48], [1.75, 11.63, 46.72], [4.56, 1.1, 46.72], [5.21, 11.64, 46.72], [2.4, 1.09, 46.72], [1.75, 2.17, 44.97], [4.56, 10.56, 44.96], [5.21, 2.18, 44.96], [2.4, 10.55, 44.97], [1.75, 11.63, 43.21], [4.56, 1.1, 43.21], [5.21, 11.64, 43.21], [2.4, 1.09, 43.21], [1.75, 2.17, 41.45], [4.56, 10.56, 41.45], [5.21, 2.18, 41.45], [2.4, 10.55, 41.45], [1.75, 11.63, 39.69], [4.56, 1.1, 39.69], [5.21, 11.64, 39.69], [2.4, 1.09, 39.69], [1.75, 2.17, 37.93], [4.56, 10.56, 37.93], [5.21, 2.18, 37.93], [2.4, 10.55, 37.93], [1.73, 11.54, 36.17], [4.55, 1.05, 36.24], [5.2, 11.6, 36.12], [2.4, 0.99, 36.23], [1.71, 2.19, 34.66], [4.55, 10.59, 34.33], [5.19, 2.26, 34.54], [2.39, 10.51, 34.34], [1.73, 11.75, 32.75], [4.61, 1.34, 32.72], [5.16, 11.89, 32.7], [2.37, 1.28, 32.74]], "relaxed_positions_A": [[3.44, 7.5, 6.71], [2.98, 9.81, 7.52], [0.9, 3.57, 7.68], [4.14, 11.94, 7.46], [1.86, 6.05, 7.57], [2.65, 1.42, 8.15], [5.45, 7.52, 8.35], [1.25, 9.51, 9.02], [4.49, 3.18, 8.93], [5.48, 11.52, 9.55], [2.96, 5.09, 9.69], [1.45, 0.72, 10.33], [4.22, 7.07, 10.48], [0.04, 2.51, 10.9], [2.73, 8.91, 10.85], [4.07, 10.76, 11.52], [1.3, 4.44, 11.5], [2.82, 0.03, 12.15], [0.0, 6.34, 12.15], [4.22, 1.87, 12.67], [1.41, 8.17, 12.67], [2.82, 3.81, 13.41], [0.0, 10.12, 13.41], [1.53, 12.01, 14.04], [4.35, 5.7, 14.04], [0.0, 1.29, 14.67], [2.82, 7.59, 14.67], [1.41, 3.23, 15.41], [4.22, 9.54, 15.41], [0.0, 5.07, 15.93], [2.82, 11.38, 15.93], [4.1, 0.65, 16.56], [1.28, 6.96, 16.56], [2.82, 2.55, 17.19], [0.0, 8.85, 17.19], [4.22, 4.38, 17.71], [1.41, 10.69, 17.71], [2.82, 6.33, 18.45], [0.0, 0.02, 18.45], [1.53, 1.91, 19.08], [4.35, 8.22, 19.08], [0.0, 3.8, 19.71], [2.82, 10.11, 19.71], [1.41, 5.75, 20.45], [4.22, 12.05, 20.45], [0.0, 7.58, 20.97], [2.82, 1.28, 20.97], [4.1, 3.17, 21.6], [1.28, 9.47, 21.6], [2.82, 5.06, 22.23], [0.0, 11.37, 22.23], [4.22, 6.9, 22.75], [1.41, 0.59, 22.75], [2.82, 8.84, 23.49], [0.0, 2.54, 23.49], [1.53, 4.43, 24.12], [4.35, 10.73, 24.12], [0.0, 6.32, 24.75], [2.82, 0.01, 24.75], [1.41, 8.26, 25.49], [4.22, 1.96, 25.49], [5.6, 10.04, 26.01], [2.77, 3.8, 26.01], [4.11, 5.64, 26.67], [1.24, 11.94, 26.59], [2.84, 7.54, 27.21], [5.6, 1.18, 27.28], [4.28, 9.32, 27.86], [1.28, 3.07, 27.71], [2.8, 11.26, 28.41], [5.44, 4.86, 28.73], [1.43, 6.87, 28.99], [4.22, 0.58, 29.13], [5.54, 8.61, 29.99], [3.01, 2.84, 29.51], [1.54, 10.56, 30.45], [4.53, 4.74, 31.27], [5.3, 11.95, 30.73], [2.82, 6.57, 30.75], [1.55, 2.44, 31.63], [1.75, 5.67, 53.5], [4.56, 7.34, 53.5], [5.35, 5.43, 53.75], [2.53, 7.58, 53.75], [1.87, 8.64, 52.02], [4.68, 4.37, 52.02], [5.34, 8.62, 51.97], [2.52, 4.39, 51.97], [1.86, 5.48, 50.19], [4.67, 7.54, 50.19], [5.32, 5.47, 50.23], [2.51, 7.55, 50.23], [1.87, 8.62, 48.46], [4.68, 4.39, 48.46], [5.33, 8.63, 48.46], [2.52, 4.39, 48.46], [1.87, 5.47, 46.7], [4.68, 7.55, 46.7], [5.33, 5.48, 46.7], [2.52, 7.54, 46.7], [1.87, 8.62, 44.95], [4.68, 4.39, 44.94], [5.33, 8.63, 44.94], [2.52, 4.39, 44.95], [1.87, 5.47, 43.19], [4.68, 7.55, 43.19], [5.33, 5.48, 43.19], [2.52, 7.54, 43.19], [1.87, 8.62, 41.43], [4.68, 4.39, 41.43], [5.33, 8.63, 41.43], [2.52, 4.39, 41.43], [1.87, 5.47, 39.67], [4.68, 7.55, 39.67], [5.33, 5.48, 39.67], [2.52, 7.54, 39.67], [1.87, 8.62, 37.91], [4.68, 4.39, 37.91], [5.33, 8.63, 37.91], [2.52, 4.39, 37.91], [1.87, 5.55, 36.2], [4.67, 7.63, 36.11], [5.34, 5.56, 36.19], [2.51, 7.61, 36.09], [1.89, 8.54, 34.2], [4.67, 4.44, 34.5], [5.34, 8.69, 34.32], [2.54, 4.32, 34.58], [1.84, 5.01, 32.69], [4.7, 7.57, 32.61], [5.33, 5.47, 32.65], [2.56, 7.15, 32.67], [1.75, 11.97, 53.5], [4.56, 1.04, 53.5], [5.35, 11.74, 53.75], [2.53, 1.27, 53.75], [1.87, 2.34, 52.02], [4.68, 10.68, 52.02], [5.34, 2.32, 51.97], [2.52, 10.7, 51.97], [1.86, 11.78, 50.19], [4.67, 1.23, 50.19], [5.32, 11.77, 50.23], [2.51, 1.24, 50.23], [1.87, 2.32, 48.46], [4.68, 10.7, 48.46], [5.33, 2.32, 48.46], [2.52, 10.69, 48.46], [1.87, 11.77, 46.7], [4.68, 1.24, 46.7], [5.33, 11.78, 46.7], [2.52, 1.23, 46.7], [1.87, 2.32, 44.95], [4.68, 10.7, 44.94], [5.33, 2.32, 44.94], [2.52, 10.69, 44.95], [1.87, 11.77, 43.19], [4.68, 1.24, 43.19], [5.33, 11.78, 43.19], [2.52, 1.23, 43.19], [1.87, 2.32, 41.43], [4.68, 10.7, 41.43], [5.33, 2.32, 41.43], [2.52, 10.69, 41.43], [1.87, 11.77, 39.67], [4.68, 1.24, 39.67], [5.33, 11.78, 39.67], [2.52, 1.23, 39.67], [1.87, 2.32, 37.91], [4.68, 10.7, 37.91], [5.33, 2.32, 37.91], [2.52, 10.69, 37.91], [1.86, 11.68, 36.13], [4.69, 1.19, 36.18], [5.32, 11.74, 36.12], [2.53, 1.13, 36.22], [1.86, 2.3, 34.59], [4.69, 10.78, 34.28], [5.34, 2.4, 34.52], [2.52, 10.67, 34.3], [1.87, 11.9, 32.67], [4.78, 1.6, 32.58], [5.31, 12.1, 32.7], [2.55, 1.43, 32.66]], "largest_force_eV_per_A": 0.037}, "notes_on_the_results": {"known_limit": "The crystals have begun to react or mix, which the values include, where atoms have lost at least half of their shortest bonds to their own crystal and are bonded to the other: 1 P of ZnSnP₂ (from Zn to N). Where a line on other endings gives only their values, their warnings weren't printed. Such an ending may have a field, charge in its bands, next to no gap or rearranged atoms, as about half of those in a test of junctions did. Our DFT code often warns that a k-mesh, which is shifted off Γ, lacks the crystal's symmetry. For 107 bulk crystals with that warning, the HSE06 gaps were within 0.1 eV of VASP's. Its effect on the slabs is untested.", "warnings": ["r²SCAN all but closes InN's gap, so its edges are less sure.", "In r²SCAN's narrower gaps the two crystals' bands overlap, so charge that passes between them may make the offsets too small."]}, "run_times": ["structure search with the learned potential PET-MAD and D3 (184 atoms): 403 s on 16 vCPUs (AMD EPYC).", "r²SCAN+rVV10 potentials and edges of a bulk crystal in our DFT code, 2 runs (4 to 8 atoms): 4 to 7 s each on 16 vCPUs (AMD EPYC).", "HSE06 band edges of a bulk crystal in our DFT code, 2 runs (4 to 8 atoms): 6 to 9 s each on 16 vCPUs (AMD EPYC).", "r²SCAN+rVV10 relaxation of a slab in our DFT code, 5 runs (80 to 184 atoms): 96 to 857 s each on 16 vCPUs (AMD EPYC, Intel Xeon).", "r²SCAN+rVV10 single point of a slab in our DFT code, 5 runs (80 to 184 atoms): 38 to 250 s each on 16 vCPUs (AMD EPYC)."]}